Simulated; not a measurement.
{"material": "F-43m CdS(100) on Pca2₁ PtGeSe(010)", "family": "junctions of semiconductors and insulators", "design": {"substrate": "PtGeSe", "film": "CdS F-43m", "fit": 1}, "method": "One abrupt interface between two stoichiometric slabs in vacuum, at 0 K, with the film strained to the substrate. Indices are on the axes of each space group's standard setting. Each crystal was relaxed beforehand in r²SCAN+rVV10 in VASP. The learned potential PET-MAD ranked its faces and endings, and with D3 chose the arrangement, and but for magnetic metals and some other magnets set the film's thinning and inner displacements and each slab's far face, which DFT holds as they are. r²SCAN+rVV10 in our DFT code (PAW, 480 eV, dipole correction) relaxed up to 6 Å on each side of the interface, and the same atoms of each slab alone, for up to three pairs of endings. The values are those of the pair with the highest work of separation less the cost of its two cuts, which is the potential's less what the bare slabs gain in DFT. Band edges are those of the unstrained bulk crystals in HSE06, plus any spin–orbit shift from r²SCAN in VASP, lined up by the atoms' potentials in each slab's middle, and followed to the interface along any field there.", "check_against_measurements": {"summary": "The valence offsets were compared with published measurements on 103 pairs, whatever face was measured, and the conduction offsets on 40, many of them derived from measured gaps. They were 0.91 and 0.93 eV off (root mean square). Half of the valence offsets were within 0.38 eV, but 19 missed by over 1 eV, and the worst by 3.9 eV. Sorted afterwards, those with a face that is said to be made neutral by a partly filled plane, or with a warning of a field, did no better than predicting no change, and those with a gap of over 6 eV were about 1.2 eV off. The work and the dipole are unchecked. About a fifth of the library was added after this comparison: most of its magnets, ordered alloys and semimetals, every crystal of over 24 atoms, and those with Pr, Nd or a noble gas.", "properties": {"valence offset": {"bar": "missed, with a mean error in a change of 0.92 eV, against a bar of 0.35 and 1.76 for predicting no change", "least_change_taken_as_resolved": "0.95 eV"}, "conduction offset": {"bar": "missed, with a mean error in a change of 0.70 eV, against a bar of 0.35 and 1.42 for predicting no change", "least_change_taken_as_resolved": "0.95 eV"}}}, "known_limit": "Our DFT code often warns that a k-mesh, which is shifted off Γ, lacks the crystal's symmetry. For 107 bulk crystals with that warning, the HSE06 gaps were within 0.1 eV of VASP's. Its effect on the slabs is untested.", "warnings": ["Nothing tests how far the two crystals would react in time, or whether this interface could be grown. Other faces, endings or oxygen contents can give very different values."], "caution": "Some of these results are doubtful; see the notes after them.", "substrate": {"formula": "PtGeSe", "space_group": "Pca2_1", "lattice_lengths_A": [6.037, 6.093, 6.01], "face": "(010)", "cells_in_the_ending": 1, "outer_planes_before_relaxing": "Se₂, Pt₂ at 0.8 Å, Ge₂ at 1.5 Å, Ge₂ at 3.0 Å", "on_the_relaxed_bare_face": "each element's outermost atom lies at a depth of 0.0 Å for Se, 0.9 Å for Pt and 1.4 Å for Ge", "hse06_gap_eV": 0.9, "r2scan_rvv10_gap_without_spin_orbit_coupling_eV": 0.67, "spin_orbit_coupling_included": true, "bare_ionisation_energy_eV": 5.89, "bare_electron_affinity_eV": 4.99}, "film": {"formula": "CdS", "space_group": "F-43m", "lattice_lengths_A": [5.862, 5.862, 5.862], "face": "(100)", "cells_in_the_ending": 2, "outer_planes_before_relaxing": "Cd, S₂ at 1.5 Å, Cd₂ at 2.9 Å", "on_the_relaxed_bare_face": "each element's outermost atom lies at a depth of 0.0 Å for Cd and 0.1 Å for S", "note": "The lattice lengths are the unstrained crystal's, and the bare levels the strained film's.", "hse06_gap_eV": 2.11, "r2scan_rvv10_gap_without_spin_orbit_coupling_eV": 1.5, "spin_orbit_coupling_included": true, "bare_ionisation_energy_eV": 6.3, "bare_electron_affinity_eV": 4.19}, "fit": "2 cells of CdS(100) on 1 of PtGeSe(010), with [001] along [001], in 36.3 Å² and 80 atoms; the film is strained by +3.0% and +2.5% in the plane and −4.6% along its normal", "values": {"valence_offset_eV": -0.92, "conduction_offset_eV": 0.29, "work_of_separation_J_per_m2": 0.69, "shortest_distance_across_A": 2.83, "interface_dipole_eV": -0.51, "alignment": "straddling (type I), with the lower conduction edge in PtGeSe and the higher valence edge in PtGeSe"}, "standard_errors": {"work_of_separation_J_per_m2": 0.14, "valence_offset_eV": 0.05, "conduction_offset_eV": 0.05, "interface_dipole_eV": 0.82, "shortest_distance_across_A": 0.19}, "definitions": {"valence_offset_eV": "The film's valence edge less the substrate's.", "conduction_offset_eV": "The film's conduction edge less the substrate's.", "work_of_separation_J_per_m2": "The energy to part the interface into two relaxed slabs, with the film still strained.", "shortest_distance_across_A": "The shortest distance between an atom of the substrate and one of the film.", "interface_dipole_eV": "How far joining raises the film's levels against the substrate's, from where a common vacuum level puts them.", "standard_errors": "Rough allowances for tied endings, a field in a slab, charge in r²SCAN's bands or a semimetal's gap on the k-mesh. They aren't statistical, and leave out the method's own error."}, "search": ["the learned potential PET-MAD, with D3's dispersion, relaxed 32 placings of 2 pairs of endings, and has a work of separation of 0.72 J/m² for this one", "PtGeSe ends, before relaxing and in one cell of its face, in Se₂, Pt₂ at 0.8 Å, Ge₂ at 1.5 Å, Ge₂ at 3.0 Å", "CdS(100) is made neutral by a partly filled outer plane, and ends, before relaxing and in 2 cells of its face, in Cd, S₂ at 1.5 Å, Cd₂ at 2.9 Å"], "other_endings": ["in the same DFT with CdS ending in S, Cd₂ at 1.5 Å, S₂ at 2.9 Å, which ranks 0.02 J/m² behind: valence offset −0.82 eV, conduction offset +0.40 eV, dipole +1.12 eV and work of separation 0.97 J/m², with a bare ionisation energy of 7.83 eV for CdS and S–Pt nearest across (its joined cell's furthest atom, of S, moved 1.11 Å)", "another pair of endings ties with the first, in this ranking or in the potential's alone, so its values could have come first"], "bonding": "shortest distance across 2.83 Å (S–Pt, the film's atom first); contacts within 1.17 times their covalent radii and 0.7 Å of both atoms' shortest: Cd–Se 2.8 per nm² at 2.92 Å, Cd–Pt 2.8 per nm² at 2.97 Å", "structure": {"cell_A": [[6.01, 0.0, 0.0], [0.0, 6.037, 0.0], [0.0, 0.0, 57.6]], "symbols": "Se Se Pt Pt Ge Ge Ge Ge Pt Pt Se Se Se Se Pt Pt Ge Ge Ge Ge Pt Pt Se Se Se Se Pt Pt Ge Ge Ge Ge Pt Pt Se Se Se Se Pt Pt Ge Ge Ge Ge Pt Pt Se Se Cd S S Cd Cd S S Cd Cd S S Cd Cd S S Cd Cd S S Cd Cd S S Cd Cd S S Cd Cd S S Cd", "substrate_atoms": 48, "positions_from_the_learned_potential_A": [[3.71, 5.34, 6.52], [0.71, 3.72, 6.52], [5.99, 6.03, 7.4], [2.98, 3.03, 7.4], [2.28, 0.7, 7.93], [5.29, 2.32, 7.93], [5.25, 5.31, 9.57], [2.25, 3.74, 9.58], [3.0, 6.0, 10.23], [6.0, 3.06, 10.23], [0.68, 0.71, 10.98], [3.69, 2.31, 10.98], [3.7, 5.33, 12.65], [0.69, 3.72, 12.65], [0.02, 0.05, 13.4], [3.03, 2.97, 13.4], [2.3, 0.72, 14.11], [5.3, 2.3, 14.11], [5.3, 5.32, 15.63], [2.3, 3.73, 15.63], [3.03, 5.98, 16.33], [0.02, 3.07, 16.33], [0.69, 0.7, 17.08], [3.7, 2.32, 17.08], [3.7, 5.33, 18.75], [0.69, 3.72, 18.75], [0.02, 0.05, 19.5], [3.03, 2.97, 19.5], [2.3, 0.72, 20.2], [5.3, 2.3, 20.2], [5.3, 5.32, 21.72], [2.3, 3.73, 21.72], [3.03, 5.98, 22.42], [0.02, 3.07, 22.42], [0.69, 0.7, 23.18], [3.7, 2.32, 23.18], [3.69, 5.33, 24.84], [0.69, 3.72, 24.85], [0.01, 0.03, 25.57], [3.01, 2.98, 25.6], [2.28, 0.71, 26.29], [5.27, 2.29, 26.24], [5.28, 5.3, 27.8], [2.29, 3.73, 27.87], [3.0, 6.02, 28.52], [0.0, 3.0, 28.46], [0.66, 0.6, 29.24], [3.71, 2.38, 29.27], [2.12, 1.43, 51.08], [3.76, 3.08, 50.91], [0.47, 5.82, 50.92], [2.11, 4.45, 49.5], [5.11, 1.42, 49.49], [3.6, 5.96, 48.07], [0.62, 2.92, 48.08], [2.11, 1.42, 46.69], [5.11, 4.44, 46.69], [3.61, 2.93, 45.29], [0.61, 5.95, 45.29], [2.11, 4.44, 43.89], [5.11, 1.42, 43.89], [3.61, 5.95, 42.49], [0.61, 2.93, 42.49], [2.11, 1.42, 41.1], [5.11, 4.44, 41.1], [3.61, 2.93, 39.7], [0.61, 5.95, 39.7], [2.11, 4.44, 38.3], [5.11, 1.42, 38.3], [3.61, 5.95, 36.9], [0.61, 2.93, 36.9], [2.11, 1.42, 35.5], [5.11, 4.44, 35.5], [3.66, 2.89, 34.14], [0.55, 5.99, 34.09], [2.15, 4.45, 32.86], [5.07, 1.46, 32.57], [3.44, 5.93, 31.25], [0.87, 2.83, 31.4], [5.38, 4.6, 30.89]], "relaxed_positions_A": [[3.71, 5.34, 6.52], [0.71, 3.72, 6.52], [5.99, 6.03, 7.4], [2.98, 3.03, 7.4], [2.28, 0.7, 7.93], [5.29, 2.32, 7.93], [5.25, 5.31, 9.57], [2.25, 3.74, 9.58], [3.0, 6.0, 10.23], [6.0, 3.06, 10.23], [0.68, 0.71, 10.98], [3.69, 2.31, 10.98], [3.7, 5.33, 12.65], [0.69, 3.72, 12.65], [0.02, 0.05, 13.4], [3.03, 2.97, 13.4], [2.3, 0.72, 14.11], [5.3, 2.3, 14.11], [5.3, 5.32, 15.63], [2.3, 3.73, 15.63], [3.03, 5.98, 16.33], [0.02, 3.07, 16.33], [0.69, 0.7, 17.08], [3.7, 2.32, 17.08], [3.7, 5.33, 18.75], [0.69, 3.72, 18.75], [0.02, 0.05, 19.5], [3.03, 2.97, 19.5], [2.3, 0.72, 20.2], [5.3, 2.3, 20.2], [5.3, 5.32, 21.72], [2.3, 3.73, 21.72], [3.03, 5.98, 22.42], [0.02, 3.07, 22.42], [0.69, 0.7, 23.18], [3.7, 2.32, 23.18], [3.69, 5.33, 24.85], [0.69, 3.72, 24.85], [0.02, 0.03, 25.58], [3.01, 2.97, 25.61], [2.28, 0.71, 26.29], [5.26, 2.28, 26.26], [5.3, 5.3, 27.8], [2.31, 3.72, 27.88], [3.01, 6.01, 28.51], [0.01, 2.99, 28.47], [0.7, 0.6, 29.25], [3.73, 2.35, 29.29], [2.11, 1.44, 51.1], [3.75, 3.1, 50.93], [0.46, 5.83, 50.94], [2.1, 4.46, 49.52], [5.1, 1.43, 49.51], [3.59, 5.97, 48.09], [0.61, 2.93, 48.1], [2.1, 1.43, 46.71], [5.1, 4.45, 46.71], [3.6, 2.94, 45.31], [0.6, 5.96, 45.31], [2.1, 4.45, 43.91], [5.1, 1.43, 43.91], [3.6, 5.96, 42.51], [0.6, 2.94, 42.51], [2.1, 1.43, 41.12], [5.1, 4.45, 41.12], [3.6, 2.94, 39.72], [0.6, 5.96, 39.72], [2.1, 4.45, 38.32], [5.1, 1.43, 38.32], [3.6, 5.96, 36.92], [0.6, 2.94, 36.92], [2.1, 1.43, 35.52], [5.1, 4.45, 35.52], [3.65, 2.9, 34.15], [0.53, 6.01, 34.11], [2.13, 4.46, 32.88], [5.06, 1.48, 32.58], [3.43, 5.95, 31.3], [0.86, 2.85, 31.4], [5.35, 4.61, 30.86]], "largest_force_eV_per_A": 0.048}, "notes_on_the_results": {"warnings": ["CdS's bare levels, and so the dipole, are those of its partly filled plane, and may be far from a real surface's. So may the line-up, where the crystals hardly bond.", "Alone, the slab of CdS has rearranged, moving an atom of Cd by 1.2 Å, much as in the joined cell. Its bare levels are that slab's, and the work is measured against it."]}, "run_times": ["structure search with the learned potential PET-MAD and D3 (80 atoms): 144 s on 16 vCPUs (AMD EPYC).", "r²SCAN+rVV10 potentials and edges of a bulk crystal in our DFT code, 2 runs (2 to 12 atoms): 9 to 13 s each on 16 vCPUs (AMD EPYC, Intel Xeon).", "HSE06 band edges of a bulk crystal in our DFT code, 2 runs (2 to 12 atoms): 7 to 22 s each on 16 vCPUs (AMD EPYC, Intel Xeon).", "r²SCAN+rVV10 relaxation of a slab in our DFT code, 5 runs (32 to 80 atoms): 45 to 352 s each on 16 vCPUs (AMD EPYC).", "r²SCAN+rVV10 single point of a slab in our DFT code, 5 runs (32 to 80 atoms): 19 to 146 s each on 16 vCPUs (AMD EPYC)."]}